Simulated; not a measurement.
{"material": "amorphous Si₇₀Ta₃₀ oxide", "family": "silicate, aluminate and oxynitride glasses", "design": {"Al": 0, "Mg": 0, "Sr": 0, "La": 0, "Y": 0, "Sc": 0, "Ta": 30, "Ti": 0, "nitrogen": 0}, "nominal_atomic_percent": {"Si": 22.22, "Ta": 9.52, "O": 68.25}, "method": "One small cell of this glass, which a learned potential quenched from the melt. r²SCAN in the DFT code relaxed the atoms without spin, in a cell whose volume the potential had set, and HSE06 was run on the result. A gap lies between a cell's highest filled and lowest empty levels at Γ, so tail and defect states count. The formation energy is from the elements' crystals and O₂ and N₂ molecules, with no correction. The quench is many orders of magnitude faster than any real melt's, and the glass has no hydrogen or pores, so a deposited film may be denser or lighter. This composition may crystallise or unmix when it is really melted.", "check_against_measurements": "None of these values has been checked against measurements.", "atoms_in_the_cell": {"O": 56, "Si": 18, "Ta": 8}, "shows_crystalline_order": false, "formation_energy_ev_per_atom": -2.946, "r2scan_gap_ev": 4.357, "hse06_gap_ev": 5.47, "relaxation": {"converged": true, "steps": 8, "energy_change_ev": -0.173, "largest_force_left_ev_per_angstrom": 0.026}, "structure_from_the_learned_potential": {"cubic_cell_side_angstrom": 10.883, "positions_angstrom": {"O": [[6.025, 2.854, 1.522], [8.427, 8.918, 9.937], [0.648, 1.312, 4.231], [8.924, 2.926, 8.782], [8.523, 0.901, 0.18], [6.429, 5.789, 5.279], [2.994, 8.528, 3.955], [2.07, 3.625, 10.599], [9.967, 3.342, 6.513], [0.264, 4.054, 1.626], [6.71, 7.873, 7.714], [5.83, 8.945, 3.707], [1.709, 10.325, 2.7], [1.764, 6.204, 9.688], [6.003, 0.304, 9.008], [10.386, 0.632, 1.959], [10.164, 8.18, 0.884], [9.31, 6.106, 6.053], [8.78, 4.183, 0.655], [7.51, 10.636, 4.671], [0.658, 6.018, 7.337], [6.249, 1.853, 3.946], [1.691, 4.061, 5.682], [4.261, 8.716, 1.671], [7.799, 8.174, 5.306], [6.642, 3.497, 9.91], [2.492, 0.593, 5.953], [0.312, 8.075, 3.237], [10.617, 10.322, 10.406], [8.544, 8.897, 2.936], [4.657, 6.674, 3.472], [3.997, 2.712, 6.101], [7.301, 6.117, 10.483], [3.695, 0.936, 8.131], [4.598, 5.907, 8.772], [5.231, 0.47, 5.95], [5.245, 8.089, 10.211], [7.593, 1.765, 6.251], [7.932, 3.726, 3.182], [3.926, 10.358, 10.419], [10.468, 4.691, 4.075], [10.782, 7.941, 9.172], [3.95, 5.287, 5.669], [4.542, 2.032, 10.389], [0.064, 2.036, 10.726], [10.728, 0.794, 6.696], [0.855, 9.717, 5.135], [7.456, 5.466, 8.038], [5.297, 4.203, 3.585], [10.032, 5.424, 9.417], [1.776, 1.958, 1.843], [8.599, 0.257, 8.407], [2.937, 4.085, 7.971], [6.344, 10.084, 0.539], [4.473, 4.551, 0.113], [9.214, 6.432, 2.483]], "Si": [[4.492, 0.702, 9.5], [3.875, 1.157, 6.532], [3.143, 4.056, 6.353], [0.938, 0.864, 2.7], [5.034, 5.49, 4.486], [4.92, 9.327, 0.333], [9.775, 7.955, 2.427], [0.938, 0.408, 5.571], [10.134, 0.754, 0.359], [6.399, 3.163, 3.049], [0.331, 6.39, 8.882], [1.058, 2.962, 0.755], [1.478, 9.1, 3.759], [5.46, 3.246, 0.077], [4.438, 8.257, 3.217], [7.407, 9.15, 4.095], [10.026, 8.799, 10.3], [6.612, 0.958, 5.218]], "Ta": [[9.465, 4.592, 2.419], [9.134, 1.737, 7.332], [7.549, 10.62, 9.946], [3.116, 4.898, 9.644], [10.821, 4.828, 5.922], [6.159, 6.812, 9.189], [7.59, 6.661, 6.422], [8.325, 4.504, 9.735]]}}, "structure_relaxed_by_dft": {"cubic_cell_side_angstrom": 10.883, "positions_angstrom": {"O": [[6.047, 2.828, 1.52], [8.417, 8.926, 9.964], [0.69, 1.302, 4.196], [8.947, 2.94, 8.743], [8.529, 0.94, 0.188], [6.371, 5.687, 5.359], [2.976, 8.485, 3.914], [2.051, 3.685, 10.62], [9.863, 3.35, 6.408], [0.249, 3.977, 1.692], [6.796, 7.875, 7.711], [5.789, 8.986, 3.646], [1.698, 10.292, 2.67], [1.763, 6.225, 9.721], [6.023, 0.303, 9.054], [10.409, 0.63, 1.931], [10.185, 8.22, 0.876], [9.314, 6.108, 6.189], [8.803, 4.189, 0.649], [7.51, 10.575, 4.714], [0.699, 5.982, 7.35], [6.294, 1.822, 3.936], [1.627, 3.946, 5.79], [4.257, 8.653, 1.626], [7.71, 8.035, 5.187], [6.661, 3.493, 9.939], [2.495, 0.596, 5.967], [0.279, 8.082, 3.248], [10.6, 10.343, 10.366], [8.519, 8.909, 2.899], [4.695, 6.659, 3.476], [4.012, 2.704, 6.125], [7.333, 6.118, 10.488], [3.715, 0.93, 8.148], [4.579, 6.012, 8.845], [5.222, 0.459, 5.944], [5.388, 8.221, 10.193], [7.572, 1.738, 6.27], [7.935, 3.755, 3.177], [3.934, 10.39, 10.463], [10.467, 4.815, 4.083], [10.779, 7.949, 9.148], [3.854, 5.25, 5.593], [4.522, 2.059, 10.388], [0.07, 2.053, 10.701], [10.723, 0.82, 6.659], [0.876, 9.726, 5.117], [7.381, 5.454, 8.071], [5.29, 4.171, 3.578], [10.009, 5.461, 9.398], [1.805, 1.919, 1.793], [8.588, 0.276, 8.42], [3.0, 4.119, 7.989], [6.345, 10.177, 0.612], [4.482, 4.563, 0.13], [9.196, 6.442, 2.408]], "Si": [[4.516, 0.706, 9.522], [3.878, 1.149, 6.554], [3.12, 4.028, 6.359], [0.965, 0.847, 2.669], [5.021, 5.454, 4.491], [4.954, 9.375, 0.357], [9.762, 7.971, 2.406], [0.949, 0.417, 5.551], [10.144, 0.767, 0.338], [6.417, 3.15, 3.046], [0.343, 6.391, 8.871], [1.072, 2.95, 0.75], [1.471, 9.091, 3.742], [5.454, 3.258, 0.085], [4.424, 8.225, 3.183], [7.368, 9.112, 4.058], [10.031, 8.815, 10.277], [6.611, 0.926, 5.226]], "Ta": [[9.474, 4.603, 2.419], [9.123, 1.721, 7.334], [7.56, 10.628, 10.004], [3.137, 4.936, 9.649], [10.789, 4.816, 5.93], [6.202, 6.846, 9.204], [7.571, 6.615, 6.442], [8.312, 4.52, 9.743]]}}, "run_times": ["a learned potential's quench at 7 K/ps in LAMMPS, 4 melts to a run, 4 runs (400 atoms): 3,564 to 3,685 s each on 4 vCPUs (AMD EPYC).", "a learned potential's quench of 6 small cells in LAMMPS (82 atoms): 172 s on 4 vCPUs (AMD EPYC).", "r²SCAN relaxation, 6 runs (82 atoms): 32 to 66 s each on 16 vCPUs (AMD EPYC, Intel Xeon).", "r²SCAN single point, 6 runs (82 atoms): 5 to 8 s each on 16 vCPUs (AMD EPYC).", "HSE06 single point, 6 runs (82 atoms): 13 to 18 s each on 16 vCPUs (AMD EPYC)."]}